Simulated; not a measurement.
{"material": "Fm-3m ThSe(100) on C2/m As₂Te₃(100)", "family": "metals on semiconductors and insulators", "design": {"substrate": "As2Te3", "film": "ThSe", "fit": 1}, "method": "One abrupt interface between two stoichiometric slabs in vacuum, at 0 K, with the film strained to the substrate. Indices are on the axes of each space group's standard setting. Each crystal was relaxed beforehand in r²SCAN+rVV10 in VASP. The learned potential PET-MAD ranked its faces and endings, and with D3 chose the arrangement, and but for magnetic metals and some other magnets set the film's thinning and inner displacements and each slab's far face, which DFT holds as they are. r²SCAN+rVV10 in our DFT code (PAW, 480 eV, dipole correction) relaxed up to 6 Å on each side of the interface, and the same atoms of each slab alone, for up to three pairs of endings. The values are those of the pair with the highest work of separation less the cost of its two cuts, which is the potential's less what the bare slabs gain in DFT. Band edges are those of the unstrained bulk crystals in HSE06, plus any spin–orbit shift from r²SCAN in VASP, lined up by the atoms' potentials in each slab's middle, and followed to the interface along any field there.", "check_against_measurements": {"summary": "The barriers were compared with published measurements on 249 pairs, whatever face was measured and with a pair's two barriers related by its measured gap, and were 0.45 eV off for electrons and 0.53 for holes (root mean square), with the largest misses on wide gaps. Their differences between two substrates under one metal beat predicting none, though for electrons only narrowly without the gaps of over 5 eV, but those between two metals on one substrate didn't: they were 0.44 eV off against 0.38, though 70% of those measured at 0.2 eV or more had the right sign. The works were compared with those of 62 pairs, mostly from liquid drops on ceramics or glass and then raised by 28% (the median by which the solid metals' calculated surface energies exceed their liquids' measured surface tensions), and were 0.76 J/m² too high on average, most of all on nitrides, SiC and diamond, and their differences were worse than predicting none (1.04 against 0.54 J/m²). The dipole is unchecked. Where two metals' barriers were calculated to differ by 0.65 eV or more, the measured difference was typically a third of that, so a ranking of metals is the calculation's, and may not hold in real contacts. The 25 electron barriers that were calculated at 0.6 eV or less, with 1.5 eV or more for holes, were 0.5 eV too low on average. About a fifth of the library was added after this comparison: most of its magnets, ordered alloys and semimetals, every crystal of over 24 atoms, and those with Pr, Nd or a noble gas. Eleven electron barriers with those metals, seven of them Cr's, were then 0.77 eV off, or 0.43 without Cr on BN, which was 2.2 eV too low. Three more were stopped unfinished.", "properties": {"electron barrier": {"bar": "missed, with an error in a change of substrate of 0.63 eV, against a bar of 0.40 and 1.31 for predicting no change", "least_change_taken_as_resolved": "0.65 eV"}, "hole barrier": {"bar": "missed, with an error in a change of substrate of 0.80 eV, against a bar of 0.40 and 1.71 for predicting no change", "least_change_taken_as_resolved": "0.8 eV"}}, "failed": {"a barrier's change between two metals on one substrate": "an error of 0.44 eV, against a bar of 0.40 and 0.38 for predicting no change", "work of separation": "an error in a change of 1.04 J/m², against a bar of 0.45 and 0.54 for predicting no change"}}, "known_limit": "Against measurements of liquid metals on crystals with a gap, this method's works of separation did worse than predicting no change. They are those of ideal, clean faces, and can be many times the measured ones, above all on diamond, SiC and nitrides. Our DFT code often warns that a k-mesh, which is shifted off Γ, lacks the crystal's symmetry. For 107 bulk crystals with that warning, the HSE06 gaps were within 0.1 eV of VASP's. Its effect on the slabs is untested.", "warnings": ["Spin–orbit coupling may close or invert As₂Te₃'s gap, which these edges don't allow for, so they may be out by a few tenths of an eV.", "Nothing tests how far the two crystals would react in time, or whether this interface could be grown. Other faces, endings or oxygen contents can give very different values."], "caution": "Some of these results are doubtful; see the notes after them.", "substrate": {"formula": "As2Te3", "space_group": "C2/m", "lattice_lengths_A": [14.653, 4.022, 10.022], "face": "(100)", "cells_in_the_ending": 1, "outer_planes_before_relaxing": "Te, AsTe at 1.3 Å, AsTe at 2.6 Å", "on_the_relaxed_bare_face": "each element's outermost atom lies at a depth of 0.0 Å for Te and 1.2 Å for As", "hse06_gap_eV": 0.67, "r2scan_rvv10_gap_without_spin_orbit_coupling_eV": 0.57, "spin_orbit_coupling_included": true, "bare_ionisation_energy_eV": 4.88, "bare_electron_affinity_eV": 4.22}, "film": {"formula": "ThSe", "space_group": "Fm-3m", "lattice_lengths_A": [5.926, 5.926, 5.926], "face": "(100)", "cells_in_the_ending": 1, "outer_planes_before_relaxing": "ThSe, ThSe at 3.0 Å", "on_the_relaxed_bare_face": "each element's outermost atom lies at a depth of 0.0 Å for Se and 0.8 Å for Th", "note": "The lattice lengths are the unstrained crystal's, and the bare levels the strained film's.", "bare_work_function_eV": 3.02}, "fit": "5 cells of ThSe(100) on 2 of As₂Te₃(100), with [011] along [010], in 80.6 Å² and 120 atoms; the film is strained by −4.0% and −4.3% in the plane and +1.8% along its normal", "values": {"electron_barrier_eV": -0.11, "hole_barrier_eV": 0.77, "work_of_separation_J_per_m2": 0.52, "shortest_distance_across_A": 3.25, "interface_dipole_eV": -1.09}, "standard_errors": {"electron_barrier_eV": 0.2, "hole_barrier_eV": 0.2, "interface_dipole_eV": 0.2}, "definitions": {"electron_barrier_eV": "The substrate's conduction edge less the Fermi level.", "hole_barrier_eV": "The Fermi level less the substrate's valence edge.", "work_of_separation_J_per_m2": "The energy to part the interface into two relaxed slabs, with the film still strained.", "shortest_distance_across_A": "The shortest distance between an atom of the substrate and one of the film.", "interface_dipole_eV": "How far joining raises the film's levels against the substrate's, from where a common vacuum level puts them.", "standard_errors": "Rough allowances for tied endings, a field in a slab, charge in r²SCAN's bands or a semimetal's gap on the k-mesh. They aren't statistical, and leave out the method's own error."}, "search": ["the learned potential PET-MAD, with D3's dispersion, relaxed 32 placings, and has a work of separation of 0.46 J/m² for this one", "As₂Te₃ ends, before relaxing and in one cell of its face, in Te, AsTe at 1.3 Å, AsTe at 2.6 Å", "ThSe ends, before relaxing and in one cell of its face, in ThSe, ThSe at 3.0 Å"], "other_endings": [], "bonding": "shortest distance across 3.25 Å (Th–Te, the film's atom first); contacts within 1.17 times their covalent radii and 0.7 Å of both atoms' shortest: Th–Te 2.5 per nm² at 3.25–3.27 Å", "structure": {"cell_A": [[4.022, 0.0, 0.0], [0.0, 20.045, 0.0], [0.0, 0.0, 56.0]], "symbols": "Te As Te As Te Te As Te As Te Te As Te As Te Te As Te As Te Te As Te As Te Te As Te As Te Te As Te As Te Te As Te As Te Te As Te As Te Te As Te As Te Te As Te As Te Te As Te As Te Te As Te As Te Te As Te As Te Te As Te As Te Te As Te As Te Th Se Th Se Th Se Th Se Th Se Th Se Th Se Th Se Th Se Th Se Th Se Th Se Th Se Th Se Th Se Th Se Th Se Th Se Th Se Th Se", "substrate_atoms": 80, "positions_from_the_learned_potential_A": [[2.01, 5.13, 7.61], [4.02, 6.5, 8.81], [4.01, 1.83, 9.03], [2.0, 3.48, 10.15], [2.0, 8.78, 10.46], [4.02, 5.36, 11.18], [4.01, 0.61, 11.49], [2.0, 2.27, 12.61], [2.01, 7.55, 12.78], [0.0, 8.96, 13.99], [4.02, 4.61, 14.98], [2.01, 6.02, 16.19], [2.01, 1.3, 16.36], [4.02, 2.95, 17.47], [4.02, 8.18, 17.74], [2.01, 4.8, 18.53], [2.01, 0.01, 18.8], [4.02, 1.66, 19.91], [4.02, 6.96, 20.09], [2.01, 8.37, 21.29], [2.01, 4.02, 22.28], [0.0, 5.43, 23.49], [4.02, 0.71, 23.67], [2.01, 2.36, 24.78], [2.01, 7.59, 25.05], [4.02, 4.21, 25.83], [0.0, 9.44, 26.1], [2.01, 1.07, 27.21], [2.01, 6.37, 27.39], [0.0, 7.78, 28.6], [4.02, 3.43, 29.59], [2.01, 4.85, 30.74], [2.01, 0.17, 30.88], [4.02, 1.78, 32.04], [0.01, 6.96, 32.3], [2.01, 3.6, 33.09], [2.01, 8.82, 33.39], [0.01, 0.59, 34.52], [4.01, 5.52, 34.51], [2.0, 6.82, 35.83], [2.01, 15.15, 7.61], [4.02, 16.53, 8.81], [4.01, 11.85, 9.03], [2.0, 13.51, 10.15], [2.0, 18.8, 10.46], [4.02, 15.39, 11.18], [4.01, 10.63, 11.49], [2.0, 12.29, 12.61], [2.01, 17.58, 12.78], [0.0, 18.98, 13.99], [4.02, 14.64, 14.98], [2.01, 16.04, 16.19], [2.01, 11.32, 16.36], [4.02, 12.97, 17.47], [4.02, 18.2, 17.74], [2.01, 14.82, 18.53], [2.01, 10.03, 18.8], [4.02, 11.68, 19.91], [4.02, 16.98, 20.09], [2.01, 18.39, 21.29], [2.01, 14.05, 22.28], [0.0, 15.45, 23.49], [4.02, 10.73, 23.67], [2.01, 12.38, 24.78], [2.01, 17.61, 25.05], [4.02, 14.23, 25.83], [0.0, 19.46, 26.1], [2.01, 11.09, 27.21], [2.01, 16.39, 27.39], [0.0, 17.8, 28.6], [4.02, 13.45, 29.59], [2.02, 14.83, 30.8], [2.01, 10.13, 31.06], [4.02, 11.79, 32.22], [0.0, 17.09, 32.34], [2.02, 13.68, 33.22], [2.01, 19.02, 33.35], [0.01, 10.47, 34.61], [0.0, 15.9, 34.66], [2.01, 17.41, 35.77], [4.01, 7.86, 47.58], [1.99, 9.86, 48.39], [2.0, 9.87, 45.19], [4.01, 7.86, 44.6], [0.0, 7.83, 41.47], [2.01, 9.84, 42.13], [2.0, 9.93, 39.1], [4.02, 7.94, 38.44], [4.01, 3.85, 47.58], [1.99, 5.85, 48.39], [2.0, 5.86, 45.19], [4.01, 3.85, 44.6], [0.0, 3.84, 41.33], [2.01, 5.82, 42.1], [2.01, 5.85, 38.95], [4.02, 3.83, 38.14], [4.01, 19.88, 47.58], [1.99, 1.84, 48.39], [2.0, 1.85, 45.19], [4.01, 19.89, 44.6], [0.0, 19.9, 41.38], [2.01, 1.86, 42.08], [2.0, 1.84, 39.0], [4.02, 19.87, 38.26], [4.01, 15.87, 47.58], [1.99, 17.88, 48.39], [2.0, 17.89, 45.19], [4.01, 15.88, 44.6], [4.02, 15.89, 41.48], [2.01, 17.91, 42.11], [2.0, 17.83, 38.99], [4.02, 15.77, 38.41], [4.01, 11.86, 47.58], [1.99, 13.87, 48.39], [2.0, 13.88, 45.19], [4.01, 11.87, 44.6], [4.02, 11.86, 41.47], [2.01, 13.88, 42.14], [2.0, 13.8, 39.14], [4.02, 11.88, 38.21]], "relaxed_positions_A": [[2.01, 5.13, 7.61], [4.02, 6.5, 8.81], [4.01, 1.83, 9.03], [2.0, 3.48, 10.15], [2.0, 8.78, 10.46], [4.02, 5.36, 11.18], [4.01, 0.61, 11.49], [2.0, 2.27, 12.61], [2.01, 7.55, 12.78], [0.0, 8.96, 13.99], [4.02, 4.61, 14.98], [2.01, 6.02, 16.19], [2.01, 1.3, 16.36], [4.02, 2.95, 17.47], [4.02, 8.18, 17.74], [2.01, 4.8, 18.53], [2.01, 0.01, 18.8], [4.02, 1.66, 19.91], [4.02, 6.96, 20.09], [2.01, 8.37, 21.29], [2.01, 4.02, 22.28], [0.0, 5.43, 23.49], [4.02, 0.71, 23.67], [2.01, 2.36, 24.78], [2.01, 7.59, 25.05], [4.02, 4.21, 25.83], [0.0, 9.44, 26.1], [2.01, 1.07, 27.21], [2.01, 6.37, 27.39], [0.0, 7.78, 28.6], [4.02, 3.43, 29.59], [2.01, 4.87, 30.76], [2.01, 0.14, 30.82], [4.02, 1.76, 31.96], [-0.0, 6.93, 32.28], [2.01, 3.53, 33.06], [2.01, 8.84, 33.37], [-0.0, 0.51, 34.46], [4.02, 5.5, 34.48], [2.01, 6.83, 35.79], [2.01, 15.15, 7.61], [4.02, 16.53, 8.81], [4.01, 11.85, 9.03], [2.0, 13.51, 10.15], [2.0, 18.8, 10.46], [4.02, 15.39, 11.18], [4.01, 10.63, 11.49], [2.0, 12.29, 12.61], [2.01, 17.58, 12.78], [0.0, 18.98, 13.99], [4.02, 14.64, 14.98], [2.01, 16.04, 16.19], [2.01, 11.32, 16.36], [4.02, 12.97, 17.47], [4.02, 18.2, 17.74], [2.01, 14.82, 18.53], [2.01, 10.03, 18.8], [4.02, 11.68, 19.91], [4.02, 16.98, 20.09], [2.01, 18.39, 21.29], [2.01, 14.05, 22.28], [0.0, 15.45, 23.49], [4.02, 10.73, 23.67], [2.01, 12.38, 24.78], [2.01, 17.61, 25.05], [4.02, 14.23, 25.83], [0.0, 19.46, 26.1], [2.01, 11.09, 27.21], [2.01, 16.39, 27.39], [0.0, 17.8, 28.6], [4.02, 13.45, 29.59], [2.01, 14.87, 30.78], [2.01, 10.14, 31.01], [4.02, 11.82, 32.12], [-0.0, 17.04, 32.29], [2.01, 13.66, 33.17], [2.01, 18.96, 33.25], [-0.0, 10.43, 34.57], [-0.0, 15.84, 34.62], [2.01, 17.38, 35.72], [4.01, 7.81, 47.52], [2.0, 9.81, 48.33], [2.01, 9.82, 45.13], [4.02, 7.81, 44.54], [-0.0, 7.8, 41.51], [2.01, 9.81, 42.05], [2.01, 9.85, 38.97], [4.02, 7.87, 38.46], [4.01, 3.8, 47.52], [2.0, 5.8, 48.33], [2.01, 5.81, 45.13], [4.02, 3.81, 44.54], [-0.0, 3.8, 41.43], [2.01, 5.79, 42.05], [2.01, 5.83, 38.9], [4.02, 3.79, 38.22], [4.01, 19.83, 47.52], [2.0, 1.8, 48.33], [2.01, 1.8, 45.13], [4.02, 19.84, 44.54], [-0.0, 19.84, 41.45], [2.01, 1.8, 42.04], [2.01, 1.8, 38.95], [4.02, 19.83, 38.31], [4.01, 15.83, 47.52], [2.0, 17.83, 48.33], [2.01, 17.84, 45.13], [4.02, 15.83, 44.54], [4.02, 15.83, 41.51], [2.01, 17.85, 42.06], [2.01, 17.79, 38.94], [4.02, 15.77, 38.42], [4.01, 11.82, 47.52], [2.0, 13.82, 48.33], [2.01, 13.83, 45.13], [4.02, 11.82, 44.54], [4.02, 11.82, 41.48], [2.01, 13.82, 42.08], [2.01, 13.8, 39.03], [4.02, 11.84, 38.24]], "largest_force_eV_per_A": 0.022}, "notes_on_the_results": {"warnings": ["The Fermi level has reached r²SCAN's own conduction band, whose carriers hold it back, so the barriers are less sure. The edges are read just behind the relaxed atoms.", "A negative barrier's size isn't reliable, since the edges were corrected after the charge had settled, and the k-mesh misses the band's extremum. It means that there is little or no barrier, and that the other is about the gap."]}, "run_times": ["structure search with the learned potential PET-MAD and D3 (120 atoms): 241 s on 16 vCPUs (AMD EPYC).", "r²SCAN+rVV10 potentials and edges of a bulk crystal in our DFT code (10 atoms): 6 s on 16 vCPUs (AMD EPYC).", "HSE06 band edges of a bulk crystal in our DFT code (10 atoms): 19 s on 16 vCPUs (AMD EPYC).", "r²SCAN+rVV10 relaxation of a slab in our DFT code, 3 runs (40 to 120 atoms): 108 to 1,347 s each on 16 vCPUs (AMD EPYC, Intel Xeon).", "r²SCAN+rVV10 single point of a slab in our DFT code, 3 runs (40 to 120 atoms): 22 to 578 s each on 16 vCPUs (Intel Xeon)."]}